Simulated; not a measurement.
{"reaction": "MoOCl4 + cyclo[OSiH2OSiH2OSiH2] → MoO(OSiH2OSiH2OSiH2Cl)Cl3", "site": "cyclo[OSiH2OSiH2OSiH2] stands for a siloxane ring of three Si. The surface is silica.", "what": "Exchange, which opens the ring. It breaks Mo–Cl and Si–O, and makes Mo–O and Si–Cl.", "about": "In area-selective deposition, unwanted growth often starts at a few sites or flaws of the surface that should stay bare. This is one first reaction at such a site, of a precursor, a fragment of one, an inhibitor, a co-reactant or a by-product. The second reactant is a small molecule that stands for one site of a surface, and its other groups only cap the bonds that would go on into the solid. It's free in the gas, so it lacks the solid's stiffness, crowding and neighbouring sites, and a cap that bends round and binds can set a value or a trend. Each molecule is taken as a monomer, though some dimerise, as many of Al's do. The entropies and rates are those of two free molecules, so they don't give a chance of sticking to a surface. The reaction was listed by rule, so the same pair may react faster in another way, and its molecules may never have been made. A complex may be held by a cap, and needn't be the lowest. Formulas show which atoms were joined at the start, and no multiple bonds.", "method": {"program": "PySCF 2.15.1, in Gaussian basis sets with density fitting. Elements beyond Kr have scalar-relativistic core potentials, and lighter ones no relativity.", "search": "The learned potential OrbMol-v2 searched each molecule's shapes, conformers and spins. It sought the path from random guesses with the bonds half made, and by drawing the free molecules together, and followed each saddle down on both sides. Isomers of one complex are taken to interconvert freely.", "structures": "The lowest few forms of each molecule and the lowest path's saddles were relaxed in ωB97X-D3(BJ), in def2-TZVP with def2-SVP on C and H. So were that path's intermediates, and the reactants' complex and the deepest one where the potential binds them by over 34 kJ/mol, in one whole spin. That functional also gave the harmonic vibrations (by finite differences), the dipoles, the Mayer bond orders and the Hirshfeld charges, whose free atoms are spherical, spin-restricted Hartree–Fock ones.", "energies": "Single points on those structures in def2-TZVPD, with no counterpoise correction. ωB97M-V is the main method, and each molecule has the spin that is lowest in it. Open shells are unrestricted, and so is a singlet saddle, pair's complex or molecule with a partly filled d shell, where ωB97X-D3(BJ) finds that lower. Those states were tested for stability only in that functional, from which the others start. The d⁰ molecules of Cr, Ru and Os were tested too, unless a doubt says otherwise, but are taken as open shells only where all four functionals prefer that by 8 kJ/mol or more, since exact exchange favours it. Other singlet molecules are restricted and untested. r²SCAN has no exact exchange, and usually puts barriers too low. Spin–orbit coupling is left out, but for the levels of free O, OH and halogen atoms, which are from separate first-order PBE0 runs in our DFT code.", "thermal_terms": "Ideal gases at 1 bar, of rigid rotors with unscaled harmonic vibrations, each in one conformer. The entropy of modes under about 100 cm⁻¹ is damped by Grimme's formula. All the methods share these terms.", "rates": "Transition-state theory from the free reactants over each saddle, with Eckart's tunnelling. That is in series with their meeting, as hard spheres 5 Å across, and with the products' parting, by detailed balance with such a meeting (or for a single product, with its falling apart at kT/h). They're forward rates, in the limit of high pressure, with any complex in a steady state. An error of 10 kJ/mol changes one eightfold at 300 °C. The shared entropies' error can be tenfold too, and isn't in the spread."}, "known_errors": ["Against measurements on small molecules, ωB97M-V missed three of our five marks. Its reaction enthalpies are off by 7 kJ/mol on average (8%) in 27 cases with no transition metal, which passed, and by 20 (24%) in 14 with one, which missed. Its 16 rates of abstraction are off threefold on average, which passed. Its 12 other rates are off twentyfold, and their changes between like cases by 106%, which missed. The worst are its only two of transition metals: Ti(NMe2)4 with NH3 is ten million times too slow, for no known reason, and Fe(CO)4 with H2, which changes spin, 20,000 times too fast. Its 20 activation energies are off by 7 kJ/mol (42%), which missed. In that order CCSD(T), which lacks that Ti case, is off by 6%, 16%, elevenfold, eightfold and 21%. Four more cases have no calculated rate. Nearly all the rates are of silanes and germanes, and none is of Mo, W, Ru, Rh or Ir, nor of an exchange between centres, a silylation, an addition to an oxo or a transfer of O.", "In 47 random cases with a rate, most of them small, a separate search from other random starts gave one over ten times higher in 1 (2%), by 300,000 times, and over ten times lower in 2.", "DFT refines only the potential's lowest saddle for a stage, unless that fails. ", "No site's model was checked against a measurement on a surface. So a small difference between two sites may be chance."], "molecules": {"MoOCl4": {"spin": "singlet", "reacting_bonds": ["Mo–Cl 2.27 Å, order 1.09"], "charges_e": ["Mo +0.82"], "dipole_D": 0.01, "symmetry_number": 4}, "cyclo[OSiH2OSiH2OSiH2]": {"spin": "singlet", "reacting_bonds": ["Si–O 1.64 Å, order 1.11"], "charges_e": ["Si +0.51"], "dipole_D": 0.0, "symmetry_number": 6}, "MoO(OSiH2OSiH2OSiH2Cl)Cl3": {"spin": "singlet", "reacting_bonds": ["Mo–O 1.83 Å, order 1.02", "Si–Cl 2.05 Å, order 1.14"], "charges_e": ["Mo +0.88", "Si +0.38"], "dipole_D": 2.76, "symmetry_number": 1}}, "the_parted_bond_in_the_product": "Mo–Cl 5.32 Å, order 0.00", "reaction_enthalpy_at_298_K_kJ_mol": {"ωB97M-V": -49.7, "PW6B95-D3(BJ)": -47.6, "PBE0-D3(BJ)": -43.3, "r²SCAN-D4": -37.5, "range": "12.2 kJ/mol, 27% of their mean size", "signs": "agree"}, "of_which_zero_point_kJ_mol": 4.1, "reaction_entropy_at_298_K_J_mol_K": -165.0, "ωB97M-V_reaction_free_energy_at_1_bar_kJ_mol": {"100 °C": 12.3, "200 °C": 29.0, "300 °C": 45.6, "400 °C": 61.9}, "paths": [{"whole_spin": "singlet", "tries": 128, "path": "The lowest found. A lower one may exist.", "stages": [{"saddle_between": "the reactants' complex and the product, by descents on the potential, whose saddle is like this one", "imaginary_mode_cm-1": "154i", "enthalpy_over_the_free_reactants_at_298_K_kJ_mol": {"ωB97M-V": 61.2, "PW6B95-D3(BJ)": 57.7, "PBE0-D3(BJ)": 61.7, "r²SCAN-D4": 67.5, "range": "9.8 kJ/mol, 16% of their mean size", "signs": "agree"}, "of_which_zero_point_kJ_mol": 3.2, "entropy_at_298_K_J_mol_K": -180.9, "parting": ["Mo–Cl 2.63 Å, order 0.54", "Si–O 1.97 Å, order 0.47"], "forming": ["Mo–O 2.00 Å, order 0.52", "Si–Cl 2.29 Å, order 0.70"], "charge_on_the_first_reactants_atoms_e": 0.09, "structure_Å": "Mo 0.00 0.00 0.00; Cl 1.09 2.13 1.11; Cl 2.04 -0.96 0.43; Cl 0.68 0.80 -1.97; Cl -1.87 1.33 0.06; O -0.76 -1.39 -0.42; O -1.72 1.26 3.50; Si -0.21 1.65 2.94; H 0.84 1.16 3.87; H -0.39 3.11 3.03; O -0.23 -0.07 1.99; Si -0.16 -1.49 2.91; H 1.14 -1.54 3.60; H -0.37 -2.61 1.99; O -1.39 -1.33 3.97; Si -2.48 -0.09 4.00; H -2.95 0.06 5.39; H -3.60 -0.41 3.08"}], "lowest_complexes_found": [{"what": "the reactants' complex", "enthalpy_over_the_free_reactants_at_298_K_kJ_mol": {"ωB97M-V": -40.5, "PW6B95-D3(BJ)": -44.1, "PBE0-D3(BJ)": -37.2, "r²SCAN-D4": -31.6, "range": "12.5 kJ/mol, 33% of their mean size", "signs": "agree"}, "entropy_at_298_K_J_mol_K": -172.0, "parting": ["Mo–Cl 2.29 Å, order 1.05", "Si–O 1.68 Å, order 0.92"], "forming": ["Mo–O 2.54 Å, order 0.16", "Si–Cl 3.11 Å, order 0.07"], "charge_on_the_first_reactants_atoms_e": 0.07}]}], "rates": {"°C": [100, 200, 300, 400], "log10_rate_constant_cm3_per_molecule_and_s": {"ωB97M-V": [-24.4, -22.4, -21.1, -20.1], "PW6B95-D3(BJ)": [-24.0, -22.1, -20.8, -19.9], "PBE0-D3(BJ)": [-24.5, -22.5, -21.2, -20.2], "r²SCAN-D4": [-25.3, -23.1, -21.7, -20.6], "range": [1.3, 1.0, 0.9, 0.7]}, "ωB97M-V_log10_chance_per_collision": [-14.8, -12.9, -11.6, -10.6], "ωB97M-V_limited_at_300_°C_by": "a saddle", "ωB97M-V_tunnelling_factor_at_the_highest_saddle": [1.0, 1.0, 1.0, 1.0]}, "doubts": ["Some of these results are doubtful; see the notes after them."], "notes_on_the_results": {"doubts": ["In the product the new group has bent back and binds the metal again (Mo–O 2.62 Å, order 0.14), which lowers its enthalpy and entropy. A surface may not allow that, unless it's by a neighbouring group of the site itself."]}, "run_times": ["search over shapes, conformers and spins, with the learned potential OrbMol-v2, 3 runs (6 to 18 atoms): 23 to 150 s each on 4 vCPUs (AMD EPYC, Intel Xeon).", "ωB97X-D3(BJ) relaxations and vibrations, and single points in four functionals, in PySCF, 2 runs (6 to 12 atoms): 326 to 376 s each on 8 vCPUs (AMD EPYC).", "ωB97X-D3(BJ) relaxations and vibrations, and single points in four functionals, in PySCF (18 atoms): 4,818 s on 32 vCPUs (AMD EPYC).", "search for a reaction's path, with the learned potential OrbMol-v2, 2 runs (18 atoms): 236 to 319 s each on 16 vCPUs (Intel Xeon).", "ωB97X-D3(BJ) saddle search and vibrations, and single points in four functionals, in PySCF (18 atoms): 1,834 s on 32 vCPUs (AMD EPYC).", "ωB97X-D3(BJ) relaxation of a complex, its vibrations, and single points in four functionals, in PySCF (18 atoms): 2,828 s on 32 vCPUs (AMD EPYC)."]}